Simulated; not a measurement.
{"formula": "Tl3SeAt", "space_group": "R-3m", "property": "orbital make-up of the electronic states", "method": {"name": "r²SCAN+rVV10, with Löwdin's projections of the states", "program": "our DFT code", "known_error": "In our tests on 61 crystals, our DFT code and VASP agreed within 0.05 eV on a centre and 1 point on a share nine times in ten, but another choice of orbitals often changes a share by 10 to 60% of itself, and typically moves a centre by 0.1 eV, or by 0.3 for an early metal's d and 0.7 for a metal's p."}, "notes": ["Our DFT code projects the states on free atoms' orbitals, made orthogonal by Löwdin's method, and our own script averages over energy, so counts and shares are approximate.", "A shell's centre is the mean energy of the middle 80% of its filled states, over all its element's atoms, and its marks are the means around their 10% and 90% points. Its count includes its share of the bonds, so a formally empty shell has one too.", "Energies are from the valence-band top, and states are counted down to −17 eV. A shell may have gaps between its marks, so its centre is a mean and needn't be a level. Weight in a distant band can pull a mark far out, and the centre too.", "The shares of the highest filled and the lowest empty state are means over any states that are degenerate with them. Those within 0.3 eV can differ, since a flatter band nearby can outweigh that state.", "The rest of the states lies in shells that aren't named, such as most elements' outer s, or in no orbital, as between the atoms.", "These states are calculated without spin–orbit coupling, which would split At 6p, Se 4p and Tl 6p.", "The remaining notes are on the crystal's structure and ground state.", "Nearly all the compounds of At from which the hull is built are copies of like elements' compounds, so a missing competing phase is likelier than usual.", "Spin–orbit coupling, left out unless a result names it, is strong in At. In our r²SCAN tests it raised four astatides' formation energies by 0.2 eV per At atom, lowered KAtF₄'s by as much, and narrowed the astatides' gaps by up to 0.9 eV.", "Without spin–orbit coupling, a narrow gap in r²SCAN+rVV10 of a compound of Sb, Te, Hg or Tl can be too wide as well as too narrow.", "With spin–orbit coupling a gap in r²SCAN+rVV10 is usually too narrow, so it needn't be nearer the real one than the gap without."], "values": {"filled_shells": {"Tl 6s": {"electrons_per_atom": 1.8, "centre_eV": -4.83, "lower_mark_eV": -6.7, "upper_mark_eV": -1.0}, "Tl 6p": {"electrons_per_atom": 1.1, "centre_eV": null, "lower_mark_eV": null, "upper_mark_eV": -1.0}, "Se 4p": {"electrons_per_atom": 4.5, "centre_eV": -2.01, "lower_mark_eV": -5.7, "upper_mark_eV": -0.7}, "At 6p": {"electrons_per_atom": 5.1, "centre_eV": -1.95, "lower_mark_eV": -3.3, "upper_mark_eV": -1.0}}, "shares_within_0.3_eV_of_the_valence_band_top_percent": {"Se 4p": 44, "Tl 6s": 29, "At 6p": 13, "Tl 6p": 12, "the rest": 2}, "shares_within_0.3_eV_of_the_conduction_band_bottom_percent": {"Tl 6p": 75, "At 6p": 6, "Se 4p": 5, "Tl 6s": 4, "the rest": 11}, "shares_of_the_highest_filled_state_percent": {"Se 4p": 52, "Tl 6s": 29, "Tl 6p": 9, "At 6p": 7, "the rest": 2}, "shares_of_the_lowest_empty_state_percent": {"Tl 6p": 65, "At 6p": 7, "Se 4p": 6, "Tl 6s": 6, "the rest": 15}}, "structure": {"cell": {"a": 7.464, "c": 22.118}, "sites": [["Tl", "18h", 0.1597, 0.8403, 0.4283], ["Se", "6c", 0, 0, 0.323], ["At", "6c", 0, 0, 0.0991]], "relaxed_in": "r²SCAN+rVV10", "starting_structure": "a guess, made by putting other elements into another crystal's structure, with its cell estimated from like compounds, by learned potentials and a fit to DFT's volumes"}, "ground_state": {"method": "r²SCAN+rVV10", "program": "our DFT code", "energy_above_hull_meV_per_atom": 37, "magnetic_order": "none"}, "notes_on_the_results": {"notes": ["Part of Tl 6p lies far down, among the s bands, which pull its lower mark down to −11.9 eV, and can pull its centre too, which comes out at −3.72 eV, so neither is given as a value.", "The remaining notes are on the crystal's structure and ground state.", "The crystal's relaxation began in space group R-3 with 10 atoms in the primitive cell, and ended within 0.03 Å of the higher symmetry of space group R-3m."]}, "run_times": {"this_property": ["Our DFT code, r²SCAN+rVV10 single point with density of states (10 atoms, 4×4×4 k-mesh, 9×9×9 k-mesh for the density of states): 37 s on 16 vCPUs (Intel Xeon)."]}}